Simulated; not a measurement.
{"material": "F-43m CdTe(110) on I-42d CuGaSe₂(110)", "family": "junctions of semiconductors and insulators", "design": {"substrate": "CuGaSe2", "film": "CdTe", "fit": 1}, "method": "One abrupt interface between two stoichiometric slabs in vacuum, at 0 K, with the film strained to the substrate. Each crystal was relaxed beforehand in r²SCAN+rVV10 in VASP. The learned potential PET-MAD ranked its faces and endings, and with D3 chose the arrangement, and but for a ferromagnet set the film's thinning and inner displacements and each slab's far face, which DFT holds as they are. r²SCAN+rVV10 in our DFT code (PAW, 480 eV, dipole correction) relaxed up to 6 Å on each side of the interface, and the same atoms of each slab alone, for up to three pairs of endings. The values are those of the pair with the highest work of separation less what its two cuts cost in the potential. Band edges are those of the unstrained bulk crystals in HSE06, plus any spin–orbit shift from r²SCAN in VASP, lined up by the atoms' potentials in each slab's middle, and followed to the interface along any field there.", "check_against_measurements": {"summary": "The valence offsets were compared with published measurements on 103 pairs, whatever face was measured, and the conduction offsets on 40, many of them derived from measured gaps. They were 0.91 and 0.93 eV off (root mean square). Half of the valence offsets were within 0.38 eV, but 19 missed by over 1 eV, and the worst by 3.9 eV. Sorted afterwards, those with a face that is said to be made neutral by a partly filled plane, or with a warning of a field, did no better than predicting no change, and those with a gap of over 6 eV were about 1.2 eV off. The work and the dipole are unchecked. About a fifth of the library was added after this comparison: most of its magnets, ordered alloys and semimetals, every crystal of over 24 atoms, and those with Pr, Nd or a noble gas.", "properties": {"valence offset": {"bar": "missed, with a mean error in a change of 0.92 eV, against a bar of 0.35 and 1.76 for predicting no change", "least_change_taken_as_resolved": "0.95 eV"}, "conduction offset": {"bar": "missed, with a mean error in a change of 0.70 eV, against a bar of 0.35 and 1.42 for predicting no change", "least_change_taken_as_resolved": "0.95 eV"}}}, "known_limit": "Our DFT code often warns that a k-mesh, which is shifted off Γ, lacks the crystal's symmetry. For 107 bulk crystals with that warning, the HSE06 gaps were within 0.1 eV of VASP's. Its effect on the slabs is untested.", "warnings": ["Nothing tests whether the two crystals would react, or whether this interface could be grown. Other faces, endings or oxygen contents can give very different values."], "substrate": {"formula": "CuGaSe2", "space_group": "I-42d", "lattice_lengths_A": [5.594, 5.594, 11.04], "face": "(110)", "cells_in_the_ending": 1, "outer_planes_before_relaxing": "CuGaSe₂, CuGaSe₂ at 2.0 Å", "hse06_gap_eV": 1.36, "spin_orbit_coupling_included": true, "bare_ionisation_energy_eV": 5.6, "bare_electron_affinity_eV": 4.23}, "film": {"formula": "CdTe", "space_group": "F-43m", "lattice_lengths_A": [6.527, 6.527, 6.527], "face": "(110)", "cells_in_the_ending": 1, "outer_planes_before_relaxing": "CdTe, CdTe at 2.3 Å", "hse06_gap_eV": 1.29, "spin_orbit_coupling_included": true, "bare_ionisation_energy_eV": 5.41, "bare_electron_affinity_eV": 4.12}, "fit": "3 cells of CdTe(110) on 2 of CuGaSe₂(110), with [1-1-2] along [1-10], in 87.3 Å² and 156 atoms; the film is strained by −1.0% and −2.3% in the plane and +1.8% along its normal", "values": {"valence_offset_eV": -0.24, "conduction_offset_eV": -0.31, "work_of_separation_J_per_m2": 0.29, "shortest_distance_across_A": 2.69, "interface_dipole_eV": -0.42, "alignment": "staggered (type II), with the lower conduction edge in CdTe and the higher valence edge in CuGaSe₂"}, "standard_errors": {}, "definitions": {"valence_offset_eV": "The film's valence edge less the substrate's.", "conduction_offset_eV": "The film's conduction edge less the substrate's.", "work_of_separation_J_per_m2": "The energy to part the interface into two relaxed slabs, with the film still strained.", "shortest_distance_across_A": "The shortest distance between an atom of the substrate and one of the film.", "interface_dipole_eV": "How far joining raises the film's levels against the substrate's, from where a common vacuum level puts them."}, "search": ["the learned potential PET-MAD, with D3's dispersion, relaxed 32 placings, and has a work of separation of 0.33 J/m² for this one", "CuGaSe₂ ends, before relaxing and in one cell of its face, in CuGaSe₂, CuGaSe₂ at 2.0 Å", "CdTe ends, before relaxing and in one cell of its face, in CdTe, CdTe at 2.3 Å"], "other_endings": [], "bonding": "shortest distance across 2.69 Å (Cd–Se, the film's atom first); contacts within 1.17 times their covalent radii and 0.7 Å of both atoms' shortest: Cd–Se 2.3 per nm² at 2.69–2.83 Å, Te–Ga 2.3 per nm² at 2.76–2.77 Å, Cd–Cu 1.1 per nm² at 2.83 Å", "structure": {"cell_A": [[4.608, 6.431, 0.0], [-8.974, 6.431, 0.0], [0.0, 0.0, 60.48]], "symbols": "Se Cu Ga Se Se Cu Ga Se Se Cu Ga Se Se Cu Ga Se Se Cu Ga Se Se Cu Ga Se Se Cu Ga Se Se Cu Ga Se Se Cu Ga Se Se Cu Ga Se Se Cu Ga Se Se Cu Ga Se Se Cu Ga Se Se Cu Ga Se Se Cu Ga Se Se Cu Ga Se Se Cu Ga Se Se Cu Ga Se Se Cu Ga Se Se Cu Ga Se Se Cu Ga Se Se Cu Ga Se Se Cu Ga Se Se Cu Ga Se Cd Te Cd Te Cd Te Cd Te Cd Te Cd Te Cd Te Cd Te Cd Te Cd Te Cd Te Cd Te Cd Te Cd Te Cd Te Cd Te Cd Te Cd Te Cd Te Cd Te Cd Te Cd Te Cd Te Cd Te Cd Te Cd Te Cd Te Cd Te Cd Te Cd Te", "substrate_atoms": 96, "positions_from_the_learned_potential_A": [[-1.15, 5.7, 7.58], [-3.68, 9.84, 8.18], [-5.9, 6.82, 8.16], [-5.58, 8.9, 7.24], [0.1, 2.42, 9.59], [-6.47, 9.46, 9.38], [-2.25, 6.43, 9.58], [2.31, 5.52, 9.59], [-5.54, 8.83, 11.52], [-5.59, 6.42, 11.53], [-3.25, 9.66, 11.55], [-1.07, 5.65, 11.57], [2.34, 5.64, 13.51], [-2.18, 6.43, 13.53], [2.3, 3.22, 13.53], [0.02, 2.4, 13.54], [-1.07, 5.61, 15.49], [-3.27, 9.65, 15.5], [-5.58, 6.43, 15.5], [-5.54, 8.85, 15.52], [0.04, 2.42, 17.47], [2.3, 3.22, 17.48], [-2.18, 6.43, 17.48], [2.33, 5.61, 17.5], [-5.56, 8.83, 19.44], [-5.58, 6.43, 19.46], [-3.27, 9.65, 19.46], [-1.05, 5.64, 19.47], [2.34, 5.64, 21.42], [-2.18, 6.43, 21.44], [2.3, 3.22, 21.44], [0.02, 2.4, 21.45], [-1.07, 5.61, 23.4], [-3.27, 9.65, 23.42], [-5.58, 6.43, 23.42], [-5.54, 8.85, 23.43], [0.13, 2.41, 25.28], [-6.57, 9.61, 25.51], [-2.18, 6.47, 25.38], [2.37, 5.6, 25.43], [-5.57, 8.82, 27.56], [-5.49, 6.42, 27.51], [-3.28, 9.67, 27.37], [-0.91, 5.64, 27.26], [2.11, 5.53, 29.73], [4.0, 6.52, 28.78], [2.03, 3.14, 29.5], [-0.26, 2.45, 29.13], [-7.94, 5.7, 7.58], [-1.49, 3.41, 8.18], [0.89, 6.82, 8.16], [-3.4, 2.47, 7.24], [-2.09, 8.85, 9.59], [0.32, 9.46, 9.38], [4.54, 6.43, 9.58], [-4.49, 5.52, 9.59], [1.25, 8.83, 11.52], [1.21, 6.42, 11.53], [-1.07, 3.23, 11.55], [-7.86, 5.65, 11.57], [-4.45, 5.64, 13.51], [-0.0, 0.0, 13.53], [0.12, 9.65, 13.53], [-2.16, 8.83, 13.54], [-3.25, 12.05, 15.49], [-1.09, 3.22, 15.5], [1.21, 6.43, 15.5], [-3.36, 2.42, 15.52], [-2.14, 8.85, 17.47], [-4.49, 3.22, 17.48], [-0.0, 0.0, 17.48], [-4.47, 5.61, 17.5], [1.23, 8.83, 19.44], [1.21, 6.43, 19.46], [-1.09, 3.22, 19.46], [-7.84, 5.64, 19.47], [-4.45, 5.64, 21.42], [-0.0, 0.0, 21.44], [-4.49, 3.22, 21.44], [-2.16, 8.83, 21.45], [-3.25, 12.05, 23.4], [-1.09, 3.22, 23.42], [1.21, 6.43, 23.42], [-3.36, 2.42, 23.43], [-2.19, 8.88, 25.34], [0.07, 9.66, 25.37], [-8.94, 6.43, 25.4], [-4.47, 5.64, 25.44], [1.23, 8.8, 27.29], [1.5, 6.4, 27.56], [-1.16, 3.25, 27.11], [-7.83, 5.66, 27.41], [-4.44, 5.63, 29.54], [-2.45, 6.53, 28.76], [-4.37, 3.26, 29.32], [-2.0, 8.8, 29.17], [-3.12, 4.15, 52.41], [-5.38, 5.49, 53.24], [-0.82, 6.8, 50.77], [1.44, 8.48, 50.62], [-3.13, 3.67, 48.33], [-5.39, 5.33, 48.33], [-5.35, 6.89, 45.98], [1.45, 8.55, 45.98], [-3.13, 3.67, 43.63], [-5.39, 5.33, 43.63], [-0.82, 6.89, 41.28], [1.45, 8.55, 41.28], [-3.13, 3.67, 38.93], [-5.39, 5.33, 38.93], [-0.82, 6.89, 36.59], [1.45, 8.55, 36.59], [-3.15, 3.67, 34.22], [-5.47, 5.21, 34.34], [-1.05, 7.4, 32.53], [1.27, 8.72, 31.66], [1.41, 4.15, 52.41], [-0.85, 5.49, 53.24], [3.7, 6.8, 50.77], [1.36, 2.05, 50.62], [1.4, 3.67, 48.33], [-0.86, 5.33, 48.33], [-0.82, 6.89, 45.98], [1.36, 2.12, 45.98], [1.4, 3.67, 43.63], [-0.86, 5.33, 43.63], [3.71, 6.89, 41.28], [1.36, 2.12, 41.28], [1.4, 3.67, 38.93], [-0.86, 5.33, 38.93], [3.71, 6.89, 36.59], [1.36, 2.12, 36.59], [1.52, 3.6, 34.16], [-0.82, 5.24, 34.24], [3.65, 7.02, 31.59], [-7.32, 8.29, 31.88], [-3.03, 10.58, 52.41], [3.68, 5.49, 53.24], [-5.35, 6.8, 50.77], [-3.08, 8.48, 50.62], [-3.05, 10.1, 48.33], [3.67, 5.33, 48.33], [3.71, 6.89, 45.98], [-3.08, 8.55, 45.98], [-3.05, 10.1, 43.63], [3.67, 5.33, 43.63], [-5.35, 6.89, 41.28], [-3.08, 8.55, 41.28], [-3.05, 10.1, 38.93], [3.67, 5.33, 38.93], [-5.35, 6.89, 36.59], [-3.08, 8.55, 36.59], [-3.31, 10.25, 34.43], [3.52, 5.58, 34.09], [-5.03, 6.58, 31.99], [-3.36, 8.78, 32.15]], "relaxed_positions_A": [[-1.15, 5.7, 7.58], [-3.68, 9.84, 8.18], [-5.9, 6.82, 8.16], [-5.58, 8.9, 7.24], [0.1, 2.42, 9.59], [-6.47, 9.46, 9.38], [-2.25, 6.43, 9.58], [2.31, 5.52, 9.59], [-5.54, 8.83, 11.52], [-5.59, 6.42, 11.53], [-3.25, 9.66, 11.55], [-1.07, 5.65, 11.57], [2.34, 5.64, 13.51], [-2.18, 6.43, 13.53], [2.3, 3.22, 13.53], [0.02, 2.4, 13.54], [-1.07, 5.61, 15.49], [-3.27, 9.65, 15.5], [-5.58, 6.43, 15.5], [-5.54, 8.85, 15.52], [0.04, 2.42, 17.47], [2.3, 3.22, 17.48], [-2.18, 6.43, 17.48], [2.33, 5.61, 17.5], [-5.56, 8.83, 19.44], [-5.58, 6.43, 19.46], [-3.27, 9.65, 19.46], [-1.05, 5.64, 19.47], [2.34, 5.64, 21.42], [-2.18, 6.43, 21.44], [2.3, 3.22, 21.44], [0.02, 2.4, 21.45], [-1.07, 5.61, 23.4], [-3.27, 9.65, 23.42], [-5.58, 6.43, 23.42], [-5.54, 8.85, 23.43], [0.13, 2.41, 25.27], [-6.58, 9.64, 25.49], [-2.18, 6.48, 25.38], [2.37, 5.61, 25.44], [-5.58, 8.82, 27.54], [-5.51, 6.42, 27.5], [-3.28, 9.66, 27.38], [-0.91, 5.65, 27.27], [2.09, 5.52, 29.73], [3.97, 6.53, 28.78], [2.04, 3.13, 29.48], [-0.27, 2.46, 29.14], [-7.94, 5.7, 7.58], [-1.49, 3.41, 8.18], [0.89, 6.82, 8.16], [-3.4, 2.47, 7.24], [-2.09, 8.85, 9.59], [0.32, 9.46, 9.38], [4.54, 6.43, 9.58], [-4.49, 5.52, 9.59], [1.25, 8.83, 11.52], [1.21, 6.42, 11.53], [-1.07, 3.23, 11.55], [-7.86, 5.65, 11.57], [-4.45, 5.64, 13.51], [0.0, 0.0, 13.53], [0.12, 9.65, 13.53], [-2.16, 8.83, 13.54], [-3.25, 12.05, 15.49], [-1.09, 3.22, 15.5], [1.21, 6.43, 15.5], [-3.36, 2.42, 15.52], [-2.14, 8.85, 17.47], [-4.49, 3.22, 17.48], [0.0, 0.0, 17.48], [-4.47, 5.61, 17.5], [1.23, 8.83, 19.44], [1.21, 6.43, 19.46], [-1.09, 3.22, 19.46], [-7.84, 5.64, 19.47], [-4.45, 5.64, 21.42], [0.0, 0.0, 21.44], [-4.49, 3.22, 21.44], [-2.16, 8.83, 21.45], [-3.25, 12.05, 23.4], [-1.09, 3.22, 23.42], [1.21, 6.43, 23.42], [-3.36, 2.42, 23.43], [-2.19, 8.89, 25.34], [0.07, 9.67, 25.36], [-8.94, 6.43, 25.4], [-4.47, 5.64, 25.45], [1.23, 8.8, 27.28], [1.48, 6.4, 27.56], [-1.15, 3.26, 27.11], [-7.84, 5.67, 27.43], [-4.44, 5.64, 29.53], [-2.44, 6.55, 28.78], [-4.37, 3.26, 29.3], [-2.01, 8.83, 29.2], [-3.12, 4.13, 52.42], [-5.38, 5.48, 53.25], [-0.83, 6.79, 50.77], [1.44, 8.47, 50.62], [-3.13, 3.66, 48.33], [-5.39, 5.32, 48.33], [-5.35, 6.87, 45.99], [1.44, 8.53, 45.98], [-3.13, 3.66, 43.64], [-5.39, 5.32, 43.64], [-0.82, 6.87, 41.29], [1.44, 8.53, 41.29], [-3.13, 3.66, 38.94], [-5.39, 5.32, 38.94], [-0.82, 6.87, 36.59], [1.44, 8.53, 36.59], [-3.15, 3.65, 34.21], [-5.47, 5.18, 34.37], [-1.02, 7.4, 32.52], [1.3, 8.71, 31.66], [1.41, 4.13, 52.42], [-0.85, 5.48, 53.25], [3.7, 6.79, 50.77], [1.36, 2.04, 50.62], [1.4, 3.66, 48.33], [-0.86, 5.32, 48.33], [-0.82, 6.87, 45.99], [1.36, 2.1, 45.98], [1.4, 3.66, 43.64], [-0.86, 5.32, 43.64], [3.7, 6.87, 41.29], [1.36, 2.1, 41.29], [1.4, 3.66, 38.94], [-0.86, 5.32, 38.94], [3.7, 6.87, 36.59], [1.36, 2.1, 36.59], [1.53, 3.58, 34.15], [-0.82, 5.22, 34.25], [3.67, 7.01, 31.56], [-7.32, 8.27, 31.89], [-3.04, 10.56, 52.42], [3.67, 5.48, 53.25], [-5.35, 6.79, 50.77], [-3.09, 8.47, 50.62], [-3.05, 10.09, 48.33], [3.67, 5.32, 48.33], [3.7, 6.87, 45.99], [-3.08, 8.53, 45.98], [-3.05, 10.09, 43.64], [3.67, 5.32, 43.64], [-5.35, 6.87, 41.29], [-3.08, 8.53, 41.29], [-3.05, 10.09, 38.94], [3.67, 5.32, 38.94], [-5.35, 6.87, 36.59], [-3.08, 8.53, 36.59], [-3.32, 10.25, 34.44], [3.52, 5.58, 34.1], [-5.05, 6.54, 31.99], [-3.36, 8.72, 32.19]], "largest_force_eV_per_A": 0.029}, "run_times": ["structure search with the learned potential PET-MAD and D3 (156 atoms): 306 s on 16 vCPUs (AMD EPYC).", "r²SCAN+rVV10 potentials and edges of a bulk crystal in our DFT code, 2 runs (2 to 8 atoms): 4 to 7 s each on 16 vCPUs (AMD EPYC).", "HSE06 band edges of a bulk crystal in our DFT code, 2 runs (2 to 8 atoms): 9 to 14 s each on 16 vCPUs (AMD EPYC).", "r²SCAN+rVV10 relaxation of a slab in our DFT code, 3 runs (60 to 156 atoms): 43 to 601 s each on 16 vCPUs (AMD EPYC, Intel Xeon).", "r²SCAN+rVV10 single point of a slab in our DFT code, 3 runs (60 to 156 atoms): 46 to 576 s each on 16 vCPUs (AMD EPYC, Intel Xeon)."]}